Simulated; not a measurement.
{"subject": "Segregation of In to the Σ17 (530)[001] symmetric tilt boundary of Mo (bcc)", "series": ["Guests at the Σ17 (530)[001] symmetric tilt boundary of Mo (bcc), in which the guest changes", "In at the grain boundaries of Mo (bcc), in which the boundary changes", "In at the Σ17 (530)[001] symmetric tilt boundary of bcc metals, in which the host changes"], "method": "Plane-wave PAW r²SCAN, at a cutoff of 450 eV, with no spin–orbit coupling, zero-point energy or entropy. The periodic cell has 144 sites and one guest for every 0.87 nm² of the boundary, 9.5 Å from its images. Its size is fixed, and its second boundary, whose atoms are held, is 13.2 Å away. The learned potential PET-MAD proposed forms at the boundary from 22 starts. r²SCAN relaxed 6 of those forms, mostly the likeliest to be lowest. The perfect crystal, in a cell of 128 sites, was searched likewise. The starts had the guest both on sites and in holes, and an atom that it replaces goes to the perfect crystal. A guest beside a vacancy wasn't tried, and a large one may lie lower there. Relaxations ran to 0.015 eV/Å, looser than the program's default, on 4 k-points with a Gaussian smearing of 0.25 eV. Each energy is a single point on 25 k-points, at a smearing of 0.15 eV, with a search for lower electronic states, extrapolated to no smearing. In those the program solves a few k-points and interpolates to the rest, which isn't its default, and the search's trials take a coarser mesh. The other cells' meshes are about as dense. The other methods are such single points on r²SCAN's lowest structures, scaled to their own volume of Mo: PBEsol (300 eV, lengths × 0.9932) and RPBE (300 eV, lengths × 1.008). Neighbours are an element's atoms up to 1.25 times as far as its nearest. A segregation energy is a form's energy less that of the guest's lowest form in the perfect crystal, so a negative one means that the boundary binds it. Whether the guest would dissolve or precipitate isn't tested.", "known_errors": "In our tests on 14 cases in metals, twice the area moved the lowest segregation energy by 0.04 eV on average (6% of the mean size, and at most 0.20 eV), and the change in the work of separation by 0.05 eV on average (5% of the mean size, and at most 0.39 eV). Harder searches on other potentials found a form over 0.05 eV lower, in the bulk or at the boundary, in none of 40 random cases, and on the faces in 1 of 40.", "lab_check": "This sort missed its lab check, of segregation energies in metals. Differences between guests' enthalpies in one metal were off by 0.43 eV, or 139% of their measured size. The median of three of our higher-energy boundaries stood for a polycrystal. Ours is the lowest site's energy at 0 K, while a measurement is made hot, and averages over many sites.", "clean_boundary": {"method": "r²SCAN", "crystal": "bcc", "sigma": 17, "disorientation_deg": 28.07, "energy_J_m2": 2.053, "excess_volume_A": 0.22, "work_of_separation_J_m2": 4.55, "roomiest_hole_radius_A": 2.0, "roomiest_hole_radius_in_the_bulk_A": 1.76, "repeat_in_coincidence_cells": 1, "found_by": "A search of 2,924 trials on interatomic potentials, ranked by the learned PET-MAD, varied the grains' slide, the boundary's number of atoms and its repeat, at the crystal's composition. r²SCAN relaxed the lowest candidates, and this is the lowest of those that ended soundly, or the simplest that ties with it."}, "in_the_perfect_crystal": [{"form": "in place of Mo", "r²SCAN": {"site_without_the_guest": {"neighbours": "14 Mo at a mean 2.91 Å", "Voronoi_volume_A3": 15.6}, "guest_to_neighbours_A": {"Mo": [2.8, 2.8, 2.81, 2.81, 2.81, 2.81, 2.81, 2.81, 3.13, 3.13, 3.13, 3.13, 3.13, 3.13]}, "guest_Voronoi_volume_A3": 16.5, "largest_move_of_the_host_A": 0.08, "guest_Bader_charge_e": -0.07}}], "at_the_boundary": [{"form": "in place of Mo, 0.7 Å from the plane (the roomiest site)", "such_places_per_nm2": 6.91, "r²SCAN": {"site_without_the_guest": {"neighbours": "13 Mo at a mean 2.99 Å", "Voronoi_volume_A3": 17.6}, "guest_to_neighbours_A": {"Mo": [2.78, 2.81, 2.83, 2.84, 2.88, 2.92, 3.09, 3.1, 3.14, 3.15, 3.23, 3.3, 3.34]}, "guest_Voronoi_volume_A3": 18.7, "largest_move_of_the_host_A": 0.18, "guest_Bader_charge_e": -0.04, "segregation_energy_eV": -0.75}}, {"form": "in place of Mo, 1.9 Å from the plane", "such_places_per_nm2": 6.91, "r²SCAN": {"site_without_the_guest": {"neighbours": "14 Mo at a mean 2.96 Å", "Voronoi_volume_A3": 16.7}, "guest_to_neighbours_A": {"Mo": [2.76, 2.78, 2.82, 2.88, 2.89, 2.93, 2.95, 3.05, 3.11, 3.14, 3.15, 3.27, 3.38, 3.38]}, "guest_Voronoi_volume_A3": 18.2, "largest_move_of_the_host_A": 0.3, "guest_Bader_charge_e": -0.06, "segregation_energy_eV": -0.75}}, {"form": "in place of Mo, 3.0 Å from the plane", "such_places_per_nm2": 6.91, "r²SCAN": {"site_without_the_guest": {"neighbours": "14 Mo at a mean 2.93 Å", "Voronoi_volume_A3": 16.2}, "guest_to_neighbours_A": {"Mo": [2.77, 2.8, 2.82, 2.86, 2.93, 2.93, 2.93, 2.96, 2.98, 3.15, 3.15, 3.15, 3.31, 3.32]}, "guest_Voronoi_volume_A3": 17.7, "largest_move_of_the_host_A": 0.46, "guest_Bader_charge_e": -0.06, "segregation_energy_eV": -0.66}}, {"form": "in place of Mo, 0.5 Å from the plane", "such_places_per_nm2": 6.91, "r²SCAN": {"site_without_the_guest": {"neighbours": "8 Mo at a mean 2.73 Å", "Voronoi_volume_A3": 15.9}, "guest_to_neighbours_A": {"Mo": [2.6, 2.61, 2.82, 2.83, 2.86, 2.89, 2.92, 3.0, 3.04, 3.12, 3.14, 3.19]}, "guest_Voronoi_volume_A3": 17.2, "largest_move_of_the_host_A": 0.3, "guest_Bader_charge_e": -0.26, "segregation_energy_eV": -0.32}}, {"form": "in place of Mo, 1.6 Å from the plane (the tightest site)", "such_places_per_nm2": 6.91, "r²SCAN": {"site_without_the_guest": {"neighbours": "8 Mo at a mean 2.71 Å", "Voronoi_volume_A3": 15.4}, "guest_to_neighbours_A": {"Mo": [2.59, 2.65, 2.77, 2.77, 2.79, 2.83, 2.94, 3.0, 3.03, 3.15, 3.16, 3.22]}, "guest_Voronoi_volume_A3": 16.7, "largest_move_of_the_host_A": 0.21, "guest_Bader_charge_e": -0.2, "segregation_energy_eV": 0.02}}, {"form": "in place of Mo, 2.6 Å from the plane", "such_places_per_nm2": 6.91, "r²SCAN": {"site_without_the_guest": {"neighbours": "12 Mo at a mean 2.85 Å", "Voronoi_volume_A3": 15.5}, "guest_to_neighbours_A": {"Mo": [2.66, 2.72, 2.75, 2.78, 2.8, 2.83, 2.88, 2.93, 3.04, 3.06, 3.14, 3.15, 3.27]}, "guest_Voronoi_volume_A3": 16.6, "largest_move_of_the_host_A": 0.12, "guest_Bader_charge_e": -0.13, "segregation_energy_eV": 0.09}}], "lowest_form": {"segregation_energy_eV": {"r²SCAN": -0.75, "PBEsol": -0.74, "RPBE": -0.77}, "agreement": "The methods agree on the sign. In r²SCAN, PBEsol and RPBE the boundary binds the guest. They span 0.03 eV, or 4% of the largest."}, "cohesion": {"method": "The cell is parted at the weakest cut that was found for the clean boundary (others may be as weak) by 13 Å of vacuum, with a dipole correction, and relaxed. The change in the work of separation is the guest's energy on the faces less that in its lowest form at the boundary (Rice and Wang's measure), so a positive one strengthens it and a negative one embrittles it. This is ideal brittle parting, with no plasticity, and it matters only as far as the guest gathers there. r²SCAN relaxed 4 of the potential's forms on the faces.", "lab_check": "This sort passed its lab check, of the sign of a guest's effect on cohesion in metals. Most of those measurements are loose, and the size of the change is unchecked.", "with_the_guest_in_its_lowest_form_on_or_just_under_either_face": {"form": "in place of Mo, 0.4 Å beyond the outermost plane of a face", "r²SCAN": {"site_without_the_guest": {"neighbours": "7 Mo at a mean 2.79 Å"}, "guest_off_that_site_A": 0.5, "guest_to_neighbours_A": {"Mo": [2.9, 2.9, 2.94, 2.94, 3.16, 3.16, 3.21, 3.36]}, "largest_move_of_the_host_A": 0.09, "guest_Bader_charge_e": -0.1, "change_in_work_function_eV": 0.03, "segregation_energy_eV": -2.8}, "change_in_work_of_separation_eV_per_guest": {"r²SCAN": -2.05, "PBEsol": -2.05, "RPBE": -1.99}, "at_this_coverage": {"r²SCAN": {"J_m2": -0.38, "percent_of_the_clean_work": -8.3}}, "agreement": "The methods agree on the sign. In r²SCAN, PBEsol and RPBE it lowers the work of separation of the boundary. They span 0.06 eV, or 3% of the largest."}, "with_the_guest_left_where_that_cut_finds_it": {"form": "in place of Mo, in the outermost plane of a face", "r²SCAN": {"site_without_the_guest": {"neighbours": "10 Mo at a mean 2.84 Å"}, "guest_off_that_site_A": 0.48, "guest_to_neighbours_A": {"Mo": [2.94, 2.94, 2.95, 2.95, 3.07, 3.07, 3.16, 3.17, 3.28, 3.46]}, "largest_move_of_the_host_A": 0.43, "guest_Bader_charge_e": -0.14, "change_in_work_function_eV": 0.0, "segregation_energy_eV": -2.11}, "change_in_work_of_separation_eV_per_guest": {"r²SCAN": -1.35, "PBEsol": -1.33, "RPBE": -1.31}, "at_this_coverage": {"r²SCAN": {"J_m2": -0.25, "percent_of_the_clean_work": -5.5}}, "agreement": "The methods agree on the sign. In r²SCAN, PBEsol and RPBE it lowers the work of this parting, which isn't the easiest. They span 0.04 eV, or 3% of the largest."}}, "structure": {"about": "The lowest form at the boundary, relaxed in r²SCAN, in Å, from the guest outwards. The boundary is normal to z.", "cell": [[9.452, 0.0, 0.0], [4.726, 9.186, 0.0], [0.0, 0.0, 26.369]], "atoms": "In 0.00 0.00 0.00; Mo 1.24 -2.27 -1.02; Mo -1.59 2.32 0.06; Mo 1.65 2.30 0.06; Mo -0.67 -2.51 1.15; Mo -1.12 0.15 2.64; Mo 1.44 0.48 -2.49; Mo -1.75 0.49 -2.49; Mo -1.93 -2.22 -0.99; Mo 3.14 0.03 -0.15; Mo -3.14 0.05 -0.18; Mo 0.41 2.33 2.21; Mo 2.07 0.18 2.56; Mo -0.14 2.66 -2.01; Mo -0.24 -1.64 -3.07; Mo 2.46 -2.41 1.12; Mo 0.66 -1.98 3.22; Mo -2.73 2.29 2.20; Mo 3.01 2.68 -2.02; Mo -2.49 -1.98 3.23; Mo 2.93 -1.65 -3.06; Mo -0.30 -4.38 -1.38; Mo -3.82 -2.40 1.14; Mo -3.30 2.69 -2.01; Mo -0.20 1.03 -4.66; Mo 3.58 2.33 2.20; Mo -3.38 -1.65 -3.06; Mo 0.55 0.70 4.78; Mo -4.26 0.17 2.52; Mo 4.57 0.47 -2.47; Mo 4.76 2.18 0.05; Mo -1.03 2.91 4.25; Mo -2.26 -4.58 1.29; Mo 1.37 3.20 -4.12; Mo 1.35 -3.84 -3.60; Mo -2.60 0.70 4.79; Mo 1.36 -1.13 -5.21; Mo -1.78 3.20 -4.12; Mo -1.80 -3.84 -3.58; Mo 2.12 2.90 4.24; Mo -5.07 -2.19 -0.98; Mo 2.95 1.03 -4.66; Mo -0.98 -1.45 5.33; Mo -1.79 -1.13 -5.21; Mo -0.93 -4.17 3.67; Mo -3.46 -4.34 -1.34; Mo -3.35 1.03 -4.65; Mo 2.17 -1.44 5.31; Mo 2.22 -4.17 3.65; Mo 3.70 0.70 4.77; Mo -0.21 -3.29 -5.73; Mo -5.65 -1.98 3.20; Mo -4.08 -4.16 3.65; Mo -4.14 -1.44 5.31; Mo 0.59 -3.61 5.85; Mo 4.52 3.19 -4.12; Mo -1.00 1.27 6.92; Mo 1.37 1.57 -6.81; Mo -5.41 -4.57 1.26; Mo -1.78 1.57 -6.81; Mo -4.96 -3.84 -3.57; Mo 2.94 -3.29 -5.73; Mo -4.94 -1.13 -5.20; Mo 0.58 3.43 6.39; Mo -0.20 3.74 -6.28; Mo -2.56 -3.61 5.86; Mo 5.62 4.56 1.27; Mo 2.15 1.27 6.92; Mo 5.27 2.89 4.25; Mo -0.21 -0.59 -7.36; Mo -3.36 -3.29 -5.73; Mo 0.59 -0.89 7.48; Mo -2.57 3.43 6.40; Mo 2.95 3.73 -6.28; Mo 2.94 -0.59 -7.36; Mo -2.57 -0.89 7.48; Mo -6.60 -4.35 -1.36; Mo -3.37 -0.59 -7.36; Mo 3.73 3.42 6.40; Mo 4.52 1.57 -6.82; Mo 3.74 -0.89 7.48; Mo 1.36 -2.75 -7.90; Mo -1.79 -2.75 -7.90; Mo -0.99 -3.06 8.01; Mo 5.30 1.27 6.92; Mo 2.16 -3.06 8.00; Mo -5.71 -3.61 5.85; Mo -0.18 2.08 -8.95; Mo 0.58 1.82 9.09; Mo -1.00 3.98 8.56; Mo -4.14 -3.06 8.00; Mo 6.10 3.73 -6.28; Mo 1.39 4.29 -8.42; Mo -1.76 4.29 -8.42; Mo -2.58 1.82 9.09; Mo 1.30 -0.04 -9.55; Mo 2.97 2.08 -8.95; Mo -0.97 -0.33 9.61; Mo 2.15 3.97 8.56; Mo -4.94 -2.75 -7.89; Mo -1.85 -0.04 -9.55; Mo -3.33 2.08 -8.95; Mo 2.18 -0.33 9.61; Mo 3.73 1.81 9.09; Mo -0.28 -2.23 -10.01; Mo -4.12 -0.33 9.61; Mo 0.61 -2.53 10.14; Mo 4.54 4.29 -8.42; Mo 4.46 -0.04 -9.56; Mo 2.87 -2.24 -10.01; Mo -2.54 -2.53 10.14; Mo -3.43 -2.24 -10.01; Mo 5.30 3.98 8.56; Mo 1.52 2.65 -10.98; Mo -1.64 2.65 -10.98; Mo -1.06 2.34 11.20; Mo 1.47 -4.39 -10.64; Mo -1.68 -4.39 -10.64; Mo 2.09 2.34 11.21; Mo 0.52 4.54 10.75; Mo 0.69 0.20 11.83; Mo -5.69 -2.53 10.14; Mo -0.52 0.42 -11.94; Mo -2.47 0.20 11.83; Mo 4.67 2.65 -10.98; Mo 3.67 4.54 10.75; Mo 2.63 0.42 -11.94; Mo 1.11 -1.79 -12.06; Mo -0.85 -1.94 12.18; Mo -2.04 -1.79 -12.06; Mo 3.84 0.20 11.83; Mo -4.83 -4.39 -10.64; Mo -3.67 0.42 -11.94; Mo 2.30 -1.94 12.18; Mo 5.24 2.34 11.20; Mo -4.00 -1.94 12.18; Mo -5.19 -1.79 -12.06; Mo 0.32 2.81 -13.11; Mo 6.82 4.54 10.75; Mo -2.83 2.81 -13.11; Mo 0.27 -4.17 13.13; Mo 3.47 2.81 -13.11; Mo -2.88 -4.17 13.13; Mo -6.03 -4.17 13.13"}, "run_times": ["relaxations with the learned potential PET-MAD, which propose the guest's sites, 3 runs (128 to 144 atoms): 82 to 110 s each on 16 vCPUs (AMD EPYC, Intel Xeon).", "r²SCAN relaxation, 13 runs (128 to 144 atoms): 177 to 1,460 s each on 8 vCPUs (AMD EPYC, Intel Xeon).", "r²SCAN single point, with a search for lower electronic states, in the DFT code, 2 runs (128 to 144 atoms): 340 to 1,396 s each on 16 vCPUs (AMD EPYC).", "r²SCAN single point, with a search for lower electronic states, in the DFT code, 2 runs (128 to 144 atoms): 39 to 78 s each on one H200.", "PBEsol stresses of the perfect crystal, for its lattice, in the DFT code (1 atoms): 5 s on 16 vCPUs (AMD EPYC).", "PBEsol single point, with a search for lower electronic states, in the DFT code, 2 runs (128 atoms): 144 to 179 s each on 16 vCPUs (AMD EPYC).", "RPBE stresses of the perfect crystal, for its lattice, in the DFT code (1 atoms): 4 s on 16 vCPUs (AMD EPYC).", "RPBE single point, with a search for lower electronic states, in the DFT code, 2 runs (128 atoms): 100 to 115 s each on 16 vCPUs (AMD EPYC).", "r²SCAN single point, with a search for lower electronic states, in the DFT code, 8 runs (144 atoms): 48 to 84 s each on one H100.", "PBEsol single point, with a search for lower electronic states, in the DFT code, 3 runs (144 atoms): 21 to 34 s each on one H100.", "PBEsol single point, with a search for lower electronic states, in the DFT code, 2 runs (144 atoms): 24 to 26 s each on one H200.", "RPBE single point, with a search for lower electronic states, in the DFT code, 3 runs (144 atoms): 28 to 39 s each on one H100.", "RPBE single point, with a search for lower electronic states, in the DFT code, 2 runs (144 atoms): 29 to 32 s each on one H200.", "r²SCAN relaxation, in which at least one calculation stopped for want of memory: 581 s on 8 vCPUs (AMD EPYC).", "r²SCAN relaxation (144 atoms): 20 s on one H200.", "r²SCAN relaxation, 5 runs (144 to 145 atoms): 17 to 25 s each on one H100."]}